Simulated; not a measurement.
{"property": "segregation of a dopant, solute or vacancy to a planar fault", "host": "C", "host_structure": "diamond-cubic", "fault": "intrinsic stacking fault on (1 1 1)", "guest": "Sc on a site of C, at a charge of −1", "series": ["Guests on sites of C at the intrinsic stacking fault on (1 1 1) in diamond-cubic C"], "definition": "A segregation energy is that of the cell with the guest at a site, less that with it at the reference, 10.6 Å from the fault's middle. A negative one means that the fault binds the guest. The cell has a uniform background of opposite charge, and no free carriers. The record is for this charge alone, which needn't be the stable one.", "method": "r²SCAN in VASP 6.6.1, with plane waves and PAW, in a fixed periodic cell of 264 sites, in which the faults lie 23 Å apart and the guest 8.7 Å from its images. The learned potential PET-MAD, which knows no charge, relaxed 24 starts, with the guest or its neighbours pushed off each site. r²SCAN relaxed every atom, from each ideal site and from a form off it, shaken and without symmetry. It took the PAW files C and Sc_sv, and our own optimiser moved the atoms. Any Bader charges are critic2's, on VASP's grid, and any moments are within the PAW spheres. The plane waves had a cutoff of 500 eV, with Gaussian smearing of 0.01 eV, and energies are taken to zero width. The k-mesh was 3×3×1, shifted off Γ. Each final structure was run with and without spin, unless it had closed shells and a gap of over 0.4 eV, and the lower state kept. HSE06 and PBEsol repeated the main sites as single points on r²SCAN's structures, at 500 and 500 eV. The structures were scaled by 0.998 for PBEsol, which brings the pure host to that functional's own volume. HSE06 began from r²SCAN's spin, at the one k-point (¼, ¼, ¼) and with a coarser grid for the orbitals, and its energies add r²SCAN's change from those to its own mesh and grid. There is no spin–orbit coupling, and no vibration or temperature. Neighbours are listed out to 1.88 Å, or to 1.22 times the nearest one's distance if that is more. The clean fault's and the perfect crystal's values are from smaller cells, with their own meshes and cutoffs. VASP's warning BRMIX is harmless where it comes from starting a charged cell with neutral atoms' densities.", "known_errors": "No segregation energy has been checked against a measurement. Wider or longer cells moved ten guests' energies by 0.003 eV (3%) on average, and at most by 0.019. A search with about three times the starts, and harder shakes, changed one of 32 cases drawn at random by over 0.01 eV: an interstitial H, by 0.08. None of those guests had a lone pair. Any checks and tests that are quoted were made in another program, our DFT code, on like cells. On 33 cases in semiconductors, the two programs' segregation energies differed on average by 0.005 eV (2%) in r²SCAN and 0.004 (2%) in HSE06, and at most by 0.04 of 1.5 eV.", "segregation_energy_on_the_site_nearest_the_fault's_middle_eV": {"r2SCAN": -1.0, "HSE06": -1.01, "PBEsol": -0.937}, "agreement": "The methods agree on the sign. They span 0.073, or 7% of their mean size.", "sites": [{"height_ang": -0.26, "segregation_energy_eV": {"r2SCAN": -1.0, "HSE06": -1.01, "PBEsol": -0.937}, "r2SCAN": {"without_the_guest": {"stacking": "hexagonal", "neighbours_ang": "3 C at 1.545, 1 C at 1.564"}, "neighbours_ang": "3 C at 1.910, 1 C at 1.939", "move_off_the_site_ang": 0.08, "bader_charge_e": 1.5, "gap_on_a_mesh_that_misses_the_band_edges_eV": 2.79}}, {"height_ang": -1.82, "segregation_energy_eV": {"r2SCAN": 0.019, "HSE06": 0.002, "PBEsol": 0.044}, "r2SCAN": {"without_the_guest": {"stacking": "hexagonal", "neighbours_ang": "3 C at 1.543, 1 C at 1.564"}, "neighbours_ang": "1 C at 1.883, 3 C at 1.897", "move_off_the_site_ang": 0.02, "bader_charge_e": 1.4, "gap_on_a_mesh_that_misses_the_band_edges_eV": 2.8}}, {"height_ang": -2.34, "segregation_energy_eV": {"r2SCAN": -0.836}, "r2SCAN": {"without_the_guest": {"stacking": "cubic", "neighbours_ang": "4 C at 1.542"}, "neighbours_ang": "3 C at 1.902, 1 C at 1.960", "move_off_the_site_ang": 0.15, "bader_charge_e": 1.5, "gap_on_a_mesh_that_misses_the_band_edges_eV": 2.76}}, {"height_ang": -3.88, "segregation_energy_eV": {"r2SCAN": 0.269}, "r2SCAN": {"without_the_guest": {"stacking": "cubic", "neighbours_ang": "4 C at 1.541"}, "neighbours_ang": "3 C at 1.888, 1 C at 1.902", "move_off_the_site_ang": 0.06, "bader_charge_e": 1.4, "gap_on_a_mesh_that_misses_the_band_edges_eV": 2.74}}, {"height_ang": -10.05, "segregation_energy_eV": {"r2SCAN": 0.0}, "r2SCAN": {"without_the_guest": {"stacking": "cubic", "neighbours_ang": "4 C at 1.542"}, "neighbours_ang": "1 C at 1.888, 3 C at 1.901", "move_off_the_site_ang": 0.05, "bader_charge_e": 1.4, "gap_on_a_mesh_that_misses_the_band_edges_eV": 2.98}}, {"height_ang": 10.57, "role": "the reference", "stands_at_eV": 0.0, "r2SCAN": {"without_the_guest": {"stacking": "cubic", "neighbours_ang": "4 C at 1.542"}, "neighbours_ang": "1 C at 1.887, 3 C at 1.901", "move_off_the_site_ang": 0.05, "bader_charge_e": 1.4, "gap_on_a_mesh_that_misses_the_band_edges_eV": 2.98}}], "clean_fault_r2SCAN": {"energy_mJ_per_m2": 287, "expansion_along_the_normal_ang": 0.058, "volume_for_each_site_ang3": 5.66}, "perfect_crystal_r2SCAN": {"space_group": "Fd-3m (227)", "unstrained_cell_to_which_the_indices_refer": {"a_ang": 3.561, "b_ang": 3.561, "c_ang": 3.561, "alpha": 90.0, "beta": 90.0, "gamma": 90.0}, "bulk_modulus_at_fixed_shape_and_sites_GPa": 452, "unstrained_gap_on_its_own_denser_mesh_eV": 4.36}, "structures_r2SCAN": {"about": "The atoms are those nearest the guest, in Å from it, with z along the fault's normal.", "cell_ang": [[7.554, -4.361, 0.0], [0.0, 8.722, 0.0], [0.0, 0.0, 22.672]], "at_a_height_of_-0.26_ang": ["Sc 0.000 0.000 0.000", "C 1.575 0.909 0.585", "C 0.000 -1.818 0.585", "C -1.574 0.909 0.585", "C 0.000 0.000 -1.939", "C 0.000 0.000 2.505", "C 0.000 -1.532 2.033", "C 1.327 0.766 2.033", "C -1.326 0.766 2.033", "C -1.262 -2.244 -0.056", "C -2.574 0.029 -0.056", "C -1.312 2.215 -0.056", "C 1.313 2.215 -0.056", "C 2.575 0.029 -0.056", "C 1.263 -2.244 -0.056", "C 1.267 0.731 -2.217", "C 0.000 -1.462 -2.217", "C -1.266 0.731 -2.217"], "at_the_reference": ["Sc 0.000 0.000 0.000", "C -0.003 0.003 1.887", "C 1.528 0.886 -0.701", "C -0.003 -1.766 -0.701", "C -1.531 0.884 -0.699", "C 1.264 -0.729 2.082", "C -1.270 -0.729 2.082", "C -0.003 1.466 2.082", "C 1.257 -2.231 -0.078", "C 2.562 0.028 -0.078", "C -1.263 -2.232 -0.078", "C 1.302 2.210 -0.078", "C -2.566 0.027 -0.077", "C -1.306 2.210 -0.077", "C -0.002 -1.504 -2.155", "C 1.302 0.755 -2.155", "C -1.306 0.754 -2.154"]}, "run_times": ["r²SCAN relaxation of the perfect crystal, in VASP (2 atoms): 87 s on 16 vCPUs (AMD EPYC).", "r²SCAN relaxation of a fault, with single points of it and of the perfect crystal, in VASP (22 atoms): 213 s on 32 vCPUs (AMD EPYC).", "a search of a guest's sites and forms on the learned potential PET-MAD (264 atoms): 527 s on 16 vCPUs (AMD EPYC).", "r²SCAN runs of the wide cell without a guest, in VASP, 2 runs (264 atoms): 719 to 15,160 s each on 32 vCPUs (AMD EPYC).", "r²SCAN relaxation and single point of a guest at one site, in VASP, 12 runs (264 atoms): 6,962 to 15,623 s each on 32 vCPUs (AMD EPYC, Intel Xeon).", "HSE06 single points on r²SCAN's structures, in VASP, 3 runs (264 atoms): 1,406 to 1,700 s each on 32 vCPUs (AMD EPYC).", "PBEsol search for the perfect crystal's volume, in VASP (2 atoms): 15 s on 16 vCPUs (AMD EPYC).", "PBEsol single points on r²SCAN's structures, in VASP, 3 runs (264 atoms): 574 to 700 s each on 32 vCPUs (AMD EPYC)."]}